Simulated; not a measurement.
{"formula": "Ba4Se3S", "space_group": "R-3m", "property": "infrared spectrum", "method": {"name": "r²SCAN+rVV10, from the harmonic vibrations at Γ and the Born charges, with the response to a field in r²SCAN", "program": "dft", "known_error": "In our tests of r²SCAN on 200 measured infrared and Raman lines of 41 crystals, half of the frequencies were within 1.6% and nine in ten within 7%, soft ones worst, but no intensity was compared with a measurement."}, "notes": ["By symmetry, the optical modes are 3A1g + 3Eg, seen in Raman spectra alone; and 4A2u + 4Eu, seen in infrared spectra alone.", "Only a few kinds of bond are examined in naming a mode's motion, so it may also stretch others.", "The lines are at their harmonic, transverse frequencies. Stability away from Γ wasn't calculated. Intensities are areas, averaged over directions and for a mole of the formula as it's written. A relative one has the largest as 100, and is null where symmetry forbids the line. Brackets give the direction of the field that is absorbed. Only the main shares of the kinetic energy are given.", "The remaining notes are on the crystal's structure and ground state.", "The gap in r²SCAN+rVV10 is typically 20 to 30% too narrow, by our tests."], "structure": {"cell": {"a": 4.633, "c": 45.418}, "sites": [["Ba", "6c", 0, 0, 0.127], ["Ba", "6c", 0, 0, 0.3757], ["Se", "3a", 0, 0, 0], ["Se", "6c", 0, 0, 0.2487], ["S", "3b", 0, 0, 0.5]], "relaxed_in": "r²SCAN+rVV10", "starting_structure": "a guess, made by putting other elements into another crystal's structure, and relaxing or resizing it with learned potentials"}, "values": {"infrared_active_lines": 8, "strongest_line_cm-1": 112, "its_intensity_km_per_mol": 720, "total_intensity_km_per_mol": 1893, "highest_polar_longitudinal_frequency_cm-1": 234, "lines": [{"frequency_cm-1": 51, "symmetry": "Eg", "relative_intensity": null, "raman_active": true, "kinetic_energy": "Ba 75%, Se 25%"}, {"frequency_cm-1": 53, "symmetry": "Eu (⊥ c)", "relative_intensity": 0, "raman_active": false, "kinetic_energy": "Ba 83%"}, {"frequency_cm-1": 75, "symmetry": "A1g", "relative_intensity": null, "raman_active": true, "kinetic_energy": "Ba 63%, Se 37%"}, {"frequency_cm-1": 75, "symmetry": "Eg", "relative_intensity": null, "raman_active": true, "kinetic_energy": "Ba 100%"}, {"frequency_cm-1": 80, "symmetry": "A2u (∥ c)", "relative_intensity": 0, "raman_active": false, "kinetic_energy": "Ba 72%, Se 22%"}, {"frequency_cm-1": 109, "symmetry": "Eu (⊥ c)", "relative_intensity": 12, "raman_active": false, "kinetic_energy": "Se 91%", "motion": "stretches Ba–Se"}, {"frequency_cm-1": 112, "symmetry": "Eg", "relative_intensity": null, "raman_active": true, "kinetic_energy": "Se 75%, Ba 25%", "motion": "stretches Ba–Se"}, {"frequency_cm-1": 112, "symmetry": "Eu (⊥ c)", "relative_intensity": 100, "raman_active": false, "kinetic_energy": "Se 66%, Ba 34%", "motion": "stretches Ba–Se"}, {"frequency_cm-1": 116, "symmetry": "A2u (∥ c)", "relative_intensity": 71, "raman_active": false, "kinetic_energy": "Se 61%, Ba 34%", "motion": "stretches Ba–Se"}, {"frequency_cm-1": 130, "symmetry": "A1g", "relative_intensity": null, "raman_active": true, "kinetic_energy": "Ba 100%"}, {"frequency_cm-1": 150, "symmetry": "A2u (∥ c)", "relative_intensity": 2, "raman_active": false, "kinetic_energy": "Se 81%", "motion": "stretches Ba–Se"}, {"frequency_cm-1": 156, "symmetry": "Eu (⊥ c)", "relative_intensity": 63, "raman_active": false, "kinetic_energy": "S 92%", "motion": "stretches Ba–S"}, {"frequency_cm-1": 169, "symmetry": "A1g", "relative_intensity": null, "raman_active": true, "kinetic_energy": "Se 63%, Ba 37%", "motion": "stretches Ba–Se"}, {"frequency_cm-1": 217, "symmetry": "A2u (∥ c)", "relative_intensity": 14, "raman_active": false, "kinetic_energy": "S 79%", "motion": "stretches Ba–S"}]}, "ground_state": {"method": "r²SCAN+rVV10", "program": "dft", "energy_above_hull_meV_per_atom": 3, "magnetic_order": "none"}, "notes_on_the_results": {"notes": ["The Born charges, as means over directions and each element's atoms, are 2.55 for Ba, −2.51 for Se and −2.65 for S."]}, "run_times": {"this_property": ["r²SCAN+rVV10 finite-difference Γ-point phonons with their ground state (8 atoms, 64 k-points): 18 s on 16 vCPUs (AMD EPYC).", "r²SCAN DFPT permittivity and Born charges with their ground state (8 atoms, 64 k-points, further k-points of its own for the field's response): 22 s on 16 vCPUs (AMD EPYC).", "Together these used 11 vCPU-minutes."]}}